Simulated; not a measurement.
{"formula": "Li3AsO4·8H2O", "space_group": "P1", "property": "effective masses", "method": {"name": "r²SCAN+rVV10 without spin–orbit coupling or phonons, as the bare bands' conductivity masses, averaged over each edge's carriers at 300 K", "program": "The DFT code and BoltzTraP2 26.3.1", "known_error": "We have no test on bands as narrow as its holes', whose masses depend strongly on the functional, and whose real carriers often hop as small polarons, while in our tests the electrons' masses of 12 semiconductors were 8% off HSE06's."}, "notes": ["A carrier's mass is the harmonic mean over directions.", "The distance to the next band is the least at one k-point, among the states within 0.1 eV of the edge.", "A density-of-states mass gives the effective density of states at 300 K, and can lie under the conductivity mass where a band isn't parabolic.", "Values are capped at 50 mₑ. A heavier mass is only rough, and the interpolation's noise can make it far too light.", "Coordinates of k are in the reciprocal axes of the conventional cell.", "The remaining notes are on the crystal's structure and ground state.", "The gap in r²SCAN+rVV10 is typically 20 to 30% too narrow, by our tests."], "values": {"electron_mass_mₑ": 0.58, "electron_masses_by_direction_mₑ": {"at 11° from the normal to the ac plane": 0.56, "at 13° from c": 0.57, "at 15° from a": 0.6}, "electron_density_of_states_mass_mₑ": 0.57, "effective_density_of_conduction_states_at_300_K_per_cm3": 1.1e+19, "conduction_bottom_at": "Γ", "distance_to_the_next_conduction_band_eV": 2.65, "hole_mass_mₑ": 30, "hole_masses_by_direction_mₑ": {"at 6° from c": 18, "at 6° from [1−10]": 42, "at 9° from [110]": "over 50"}, "hole_density_of_states_mass_mₑ": 19, "effective_density_of_valence_states_at_300_K_per_cm3": 2e+21, "valence_top_at": "zone-boundary point k = (0.5, 0.5, 0)", "distance_to_the_next_valence_band_eV": 0.01}, "structure": {"cell": {"a": 5.854, "b": 6.433, "c": 7.211, "alpha": 88.74, "beta": 89.5, "gamma": 89}, "sites": [["Li", "1a", 0, 0, 0], ["Li", "1a", 0.0887, 0.6158, 0.4812], ["Li", "1a", 0.5014, 0.1078, 0.77], ["H", "1a", 0.0382, 0.5798, 0.8375], ["H", "1a", 0.0477, 0.0007, 0.3847], ["H", "1a", 0.1162, 0.0331, 0.6745], ["H", "1a", 0.1201, 0.2531, 0.7655], ["H", "1a", 0.2482, 0.2021, 0.2174], ["H", "1a", 0.2496, 0.6772, 0.0553], ["H", "1a", 0.4997, 0.4813, 0.6496], ["H", "1a", 0.502, 0.8387, 0.4994], ["H", "1a", 0.5384, 0.4835, 0.8709], ["H", "1a", 0.5421, 0.0737, 0.4308], ["H", "1a", 0.6124, 0.0902, 0.0879], ["H", "1a", 0.615, 0.8553, 0.0226], ["H", "1a", 0.8476, 0.4641, 0.7307], ["H", "1a", 0.8478, 0.9277, 0.5138], ["H", "1a", 0.9955, 0.292, 0.2434], ["H", "1a", 0.9972, 0.6393, 0.1327], ["As", "1a", 0.5821, 0.4925, 0.271], ["O", "1a", 0.0118, 0.4981, 0.725], ["O", "1a", 0.0152, 0.9113, 0.4954], ["O", "1a", 0.0847, 0.7127, 0.0335], ["O", "1a", 0.0836, 0.1666, 0.2046], ["O", "1a", 0.1668, 0.106, 0.7869], ["O", "1a", 0.4207, 0.5958, 0.4434], ["O", "1a", 0.5175, 0.2378, 0.2533], ["O", "1a", 0.5195, 0.6176, 0.0678], ["O", "1a", 0.5661, 0.9734, 0.5367], ["O", "1a", 0.5679, 0.4033, 0.7564], ["O", "1a", 0.6651, -0.0023, 0.9859], ["O", "1a", 0.865, 0.5107, 0.3108]], "relaxed_in": "r²SCAN+rVV10", "starting_structure": "a guess, made by putting other elements into another crystal's structure, and relaxing or resizing it with learned potentials"}, "ground_state": {"method": "r²SCAN+rVV10", "program": "dft", "energy_above_hull_meV_per_atom": 0, "magnetic_order": "none"}, "notes_on_the_results": {"notes": ["Holes, whose edge lies at the zone-boundary point k = (0.5, 0.5, 0): 18.1 mₑ at 6° from c, 42.3 at 6° from [1−10] and 51 at 9° from [110], with a harmonic mean of 30.5. Their density-of-states mass, with all bands and valleys, is 18.8 mₑ. At the edge's own wavevector, the next band lies 0.06 eV lower. Among the states within 0.1 eV of the edge, that vertical distance falls to about 0.01 eV."]}, "run_times": {"this_property": ["r²SCAN+rVV10 single point with band energies, 5 runs (32 atoms, 36 k-points): from 22 s (bands at 98 k-points) to 44 s (bands at 320 k-points) on 16 vCPUs (Intel Xeon), summing to 2.8 min.", "BoltzTraP2, band interpolation and Boltzmann transport (32 atoms, 4 bands, 564 irreducible k-points): 6 s on 4 vCPUs (Intel Xeon).", "Together these used 44 vCPU-minutes."]}}